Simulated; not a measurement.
{"formula": "Sc3RuIn3Sn2", "space_group": "P-62m", "property": "plasma frequency and Fermi velocity", "method": {"name": "r²SCAN", "program": "The DFT code and BoltzTraP2 26.3.1", "known_error": "In our tests on 28 metals, its plasma frequencies missed the measured ones by 13% in the median and were mostly too high, most of all in the magnets Fe and FeSn, at 1.7 and 2.6 times the measured."}, "notes": ["BoltzTraP2 interpolated the bands from 252 irreducible k-points. The sums over the Fermi surface are at 300 K, without spin–orbit coupling. The plasma frequency is Drude's, unscreened. All electrons are taken to have one mean free path λ, which isn't calculated. Correlations that make electrons heavier are left out."], "values": {"plasma_frequency_eV": 2.05, "rms_fermi_velocity_1e5_m_per_s": 3.99, "resistivity_times_mean_free_path_1e-16_ohm_m2": 49.4, "lowest_plasma_frequency_eV": 1.98, "highest_plasma_frequency_eV": 2.08, "resistivity_times_mean_free_path_along_best_axis_1e-16_ohm_m2": 49.1, "resistivity_times_mean_free_path_along_worst_axis_1e-16_ohm_m2": 50.1}, "structure": {"cell": {"a": 7.382, "c": 4.229}, "sites": [["Sc", "3f", 0.3809, 0, 0], ["Ru", "1a", 0, 0, 0], ["In", "3g", 0.7611, 0, 0.5], ["Sn", "2d", "1/3", "2/3", 0.5]], "relaxed_in": "r²SCAN", "starting_structure": "a guess, made by putting other elements into a known structure and scaling its cell"}, "ground_state": {"method": "r²SCAN", "program": "dft", "energy_above_hull_meV_per_atom": 43, "magnetic_order": "none"}, "notes_on_the_results": {"notes": ["The plasma frequency is 2.08 eV in the ab plane and 1.98 along c, with a root mean square of 2.05. On their own k-mesh, these sums have 0.22 states per eV and atom at the Fermi level.", "The resistivity times λ is 49.1 × 10⁻¹⁶ Ω m² in the ab plane and 50.1 along c, with a harmonic mean of 49.4."]}, "run_times": {"this_property": ["r²SCAN single point with band energies, 2 runs (9 atoms, 243 k-points): 22 s (bands at 48 k-points) and 30 s (bands at 108 k-points) on 4 vCPUs (AMD EPYC).", "r²SCAN single point with band energies, 3 runs (9 atoms, 243 k-points): from 16 s (bands at 252 k-points) to 28 s (bands at 320 k-points) on 16 vCPUs (AMD EPYC), summing to 72 s.", "BoltzTraP2, band interpolation and Boltzmann transport, 3 runs (9 atoms, 6 bands): from 2 s (48 irreducible k-points) to 3 s (252 irreducible k-points) on 4 vCPUs (Intel Xeon), summing to 8 s.", "Together these used 23 vCPU-minutes."]}}